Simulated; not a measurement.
{"material": "I4/mcm Co₂B(110) on Fm-3m LuN(100)", "family": "metals on semiconductors and insulators", "design": {"substrate": "LuN", "film": "Co2B", "fit": 1}, "method": "One abrupt interface between two stoichiometric slabs in vacuum, at 0 K, with the film strained to the substrate. Indices are on the axes of each space group's standard setting. Each crystal was relaxed beforehand in r²SCAN+rVV10 in VASP. The learned potential PET-MAD ranked its faces and endings, and with D3 chose the arrangement, and but for magnetic metals and some other magnets set the film's thinning and inner displacements and each slab's far face, which DFT holds as they are. r²SCAN+rVV10 in our DFT code (PAW, 480 eV, dipole correction) relaxed up to 6 Å on each side of the interface, and the same atoms of each slab alone, for up to three pairs of endings. The values are those of the pair with the highest work of separation less the cost of its two cuts, which is the potential's less what the bare slabs gain in DFT. Band edges are those of the unstrained bulk crystals in HSE06, plus any spin–orbit shift from r²SCAN in VASP, lined up by the atoms' potentials in each slab's middle, and followed to the interface along any field there.", "check_against_measurements": {"summary": "The barriers were compared with published measurements on 249 pairs, whatever face was measured and with a pair's two barriers related by its measured gap, and were 0.45 eV off for electrons and 0.53 for holes (root mean square), with the largest misses on wide gaps. Their differences between two substrates under one metal beat predicting none, though for electrons only narrowly without the gaps of over 5 eV, but those between two metals on one substrate didn't: they were 0.44 eV off against 0.38, though 70% of those measured at 0.2 eV or more had the right sign. The works were compared with those of 62 pairs, mostly from liquid drops on ceramics or glass and then raised by 28% (the median by which the solid metals' calculated surface energies exceed their liquids' measured surface tensions), and were 0.76 J/m² too high on average, most of all on nitrides, SiC and diamond, and their differences were worse than predicting none (1.04 against 0.54 J/m²). The dipole is unchecked. Where two metals' barriers were calculated to differ by 0.65 eV or more, the measured difference was typically a third of that, so a ranking of metals is the calculation's, and may not hold in real contacts. The 25 electron barriers that were calculated at 0.6 eV or less, with 1.5 eV or more for holes, were 0.5 eV too low on average. About a fifth of the library was added after this comparison: most of its magnets, ordered alloys and semimetals, every crystal of over 24 atoms, and those with Pr, Nd or a noble gas. Eleven electron barriers with those metals, seven of them Cr's, were then 0.77 eV off, or 0.43 without Cr on BN, which was 2.2 eV too low. Three more were stopped unfinished.", "properties": {"electron barrier": {"bar": "missed, with an error in a change of substrate of 0.63 eV, against a bar of 0.40 and 1.31 for predicting no change", "least_change_taken_as_resolved": "0.65 eV"}, "hole barrier": {"bar": "missed, with an error in a change of substrate of 0.80 eV, against a bar of 0.40 and 1.71 for predicting no change", "least_change_taken_as_resolved": "0.8 eV"}}, "failed": {"a barrier's change between two metals on one substrate": "an error of 0.44 eV, against a bar of 0.40 and 0.38 for predicting no change", "work of separation": "an error in a change of 1.04 J/m², against a bar of 0.45 and 0.54 for predicting no change"}}, "known_limit": "Against measurements of liquid metals on crystals with a gap, this method's works of separation did worse than predicting no change. They are those of ideal, clean faces, and can be many times the measured ones, above all on diamond, SiC and nitrides. Where our DFT code holds a lanthanide's 4f shell in the core, it uses pslibrary's PAW files with an added f projector. That projector was set by agreement with VASP, so a repeat in VASP isn't wholly independent.", "warnings": ["The 4f electrons of Lu are held in the core, as for a trivalent atom, by pslibrary's PAW files with an added f projector that was set by agreement with VASP.", "Nothing tests how far the two crystals would react in time, or whether this interface could be grown. Other faces, endings or oxygen contents can give very different values."], "caution": "Some of these results are doubtful; see the notes after them.", "substrate": {"formula": "LuN", "space_group": "Fm-3m", "lattice_lengths_A": [4.716, 4.716, 4.716], "face": "(100)", "cells_in_the_ending": 1, "outer_planes_before_relaxing": "LuN, LuN at 2.4 Å", "on_the_relaxed_bare_face": "each element's outermost atom lies at a depth of 0.0 Å for Lu and 0.0 Å for N", "hse06_gap_eV": 1.06, "r2scan_rvv10_gap_without_spin_orbit_coupling_eV": 0.58, "spin_orbit_coupling_included": true, "bare_ionisation_energy_eV": 3.94, "bare_electron_affinity_eV": 2.88}, "film": {"formula": "Co2B", "space_group": "I4/mcm", "lattice_lengths_A": [4.914, 4.914, 4.244], "face": "(110)", "cells_in_the_ending": 1, "outer_planes_before_relaxing": "Co₂, Co at 1.2 Å, B₂ at 1.7 Å, Co at 2.3 Å", "on_the_relaxed_bare_face": "each element's outermost atom lies at a depth of 0.0 Å for Co and 1.6 Å for B", "note": "The lattice lengths are the unstrained crystal's, and the bare levels the strained film's.", "bare_work_function_eV": 4.72}, "fit": "3 cells of Co₂B(110) on 4 of LuN(100), with [1-10] along [011], in 44.5 Å² and 152 atoms; the film is strained by +4.8% and −4.0% in the plane and −0.4% along its normal", "values": {"electron_barrier_eV": 0.05, "hole_barrier_eV": 1.02, "work_of_separation_J_per_m2": 2.62, "shortest_distance_across_A": 2.0, "interface_dipole_eV": 1.8}, "standard_errors": {"electron_barrier_eV": 0.2, "hole_barrier_eV": 0.2, "interface_dipole_eV": 0.2}, "definitions": {"electron_barrier_eV": "The substrate's conduction edge less the Fermi level.", "hole_barrier_eV": "The Fermi level less the substrate's valence edge.", "work_of_separation_J_per_m2": "The energy to part the interface into two relaxed slabs, with the film still strained.", "shortest_distance_across_A": "The shortest distance between an atom of the substrate and one of the film.", "interface_dipole_eV": "How far joining raises the film's levels against the substrate's, from where a common vacuum level puts them.", "standard_errors": "Rough allowances for tied endings, a field in a slab, charge in r²SCAN's bands or a semimetal's gap on the k-mesh. They aren't statistical, and leave out the method's own error."}, "search": ["the learned potential PET-MAD, with D3's dispersion, relaxed 32 placings of 2 pairs of endings, and has a work of separation of 2.67 J/m² for this one", "LuN ends, before relaxing and in one cell of its face, in LuN, LuN at 2.4 Å", "Co₂B ends, before relaxing and in one cell of its face, in Co₂, Co at 1.2 Å, B₂ at 1.7 Å, Co at 2.3 Å", "the potential has no spin, and was given Ni in place of Co", "in the search, ferromagnetic Co₂B kept its bulk's structure throughout"], "other_endings": ["in the same DFT with Co₂B ending in Co, B₂ at 0.6 Å, Co at 1.1 Å, Co₂ at 2.3 Å, which ranks 0.23 J/m² behind: electron barrier 0.32 eV, hole barrier 0.75 eV, dipole +1.49 eV and work of separation 2.21 J/m², with a bare work function of 4.69 eV for Co₂B and Co–N nearest across (its joined cell's furthest atom, of Co, moved 0.28 Å)"], "bonding": "shortest distance across 2.00 Å (Co–N, the film's atom first); contacts within 1.17 times their covalent radii and 0.7 Å of both atoms' shortest: Co–N 13.5 per nm² at 2.00–2.30 Å, Co–Lu 13.5 per nm² at 2.58–3.13 Å", "structure": {"cell_A": [[-6.669, 0.0, 0.0], [-3.335, -6.669, 0.0], [0.0, 0.0, 50.4]], "symbols": "Lu N Lu N Lu N Lu N Lu N Lu N Lu N Lu N Lu N Lu N Lu N Lu N Lu N Lu N Lu N Lu N Lu N Lu N Lu N Lu N Lu N Lu N Lu N Lu N Lu N Lu N Lu N Lu N Lu N Lu N Lu N Lu N Lu N Lu N Lu N Lu N Lu N Lu N Lu N Lu N Co B B Co Co Co Co B B Co Co Co Co B B Co Co Co Co B B Co Co Co Co B B Co Co Co Co B B Co Co Co Co B B Co Co Co Co B B Co Co Co Co B B Co Co Co Co B B Co Co Co Co B B Co Co Co Co B B Co Co Co", "substrate_atoms": 80, "positions_from_the_learned_potential_A": [[-5.0, -1.67, 7.3], [-6.67, -6.67, 7.3], [-6.67, -3.34, 9.6], [-5.0, -1.66, 9.58], [-5.0, -1.67, 11.94], [-3.33, -3.33, 11.94], [-6.67, -3.33, 14.3], [-5.0, -1.67, 14.3], [-5.0, -1.67, 16.66], [-6.67, -3.33, 16.66], [-6.67, -3.33, 19.02], [-5.0, -1.67, 19.02], [-5.0, -1.67, 21.37], [-6.67, -3.33, 21.37], [-6.67, -3.33, 23.73], [-5.0, -1.67, 23.73], [-4.96, -1.67, 26.07], [-6.67, -3.33, 26.05], [-6.67, -3.25, 28.28], [-4.98, -1.67, 28.37], [-1.67, -1.67, 7.3], [-10.0, -6.67, 7.3], [-3.33, -3.34, 9.6], [-1.67, -1.66, 9.58], [-1.67, -1.67, 11.94], [-6.67, -3.33, 11.94], [-3.33, -3.33, 14.3], [-1.67, -1.67, 14.3], [-1.67, -1.67, 16.66], [-3.33, -3.33, 16.66], [-3.33, -3.33, 19.02], [-1.67, -1.67, 19.02], [-1.67, -1.67, 21.37], [-3.33, -3.33, 21.37], [-3.33, -3.33, 23.73], [-1.67, -1.67, 23.73], [-1.72, -1.67, 26.07], [-3.34, -3.34, 26.09], [-3.34, -3.4, 28.5], [-1.69, -1.67, 28.38], [-5.0, -5.0, 7.3], [-3.33, -3.33, 7.3], [-3.33, -0.0, 9.6], [-5.0, -5.0, 9.58], [-5.0, -5.0, 11.94], [-0.0, -0.0, 11.94], [-3.33, -0.0, 14.3], [-5.0, -5.0, 14.3], [-5.0, -5.0, 16.66], [-3.33, -0.0, 16.66], [-3.33, -0.0, 19.02], [-5.0, -5.0, 19.02], [-5.0, -5.0, 21.37], [-3.33, -0.0, 21.37], [-3.33, -0.0, 23.73], [-5.0, -5.0, 23.73], [-5.0, -5.0, 26.08], [-6.67, -6.66, 26.09], [-6.67, -6.61, 28.51], [-5.0, -5.0, 28.41], [-8.34, -5.0, 7.3], [-6.67, -3.33, 7.3], [-6.67, -0.0, 9.6], [-8.34, -5.0, 9.58], [-8.34, -5.0, 11.94], [-3.33, -0.0, 11.94], [0.0, 0.0, 14.3], [-8.34, -5.0, 14.3], [-8.34, -5.0, 16.66], [0.0, 0.0, 16.66], [0.0, 0.0, 19.02], [-8.34, -5.0, 19.02], [-8.34, -5.0, 21.37], [0.0, 0.0, 21.37], [0.0, 0.0, 23.73], [-8.34, -5.0, 23.73], [-8.34, -5.0, 26.07], [-0.0, -0.0, 26.05], [-6.67, -0.09, 28.28], [-8.34, -5.0, 28.41], [-3.33, -3.9, 43.1], [-8.34, -5.01, 42.54], [-1.67, -2.78, 42.54], [-6.67, -3.9, 41.97], [-4.46, -3.9, 40.81], [-2.21, -3.9, 40.81], [-6.67, -3.9, 39.64], [-1.67, -2.78, 39.08], [-8.34, -5.01, 39.08], [-3.33, -3.9, 38.51], [-7.79, -3.9, 37.34], [-5.55, -3.9, 37.34], [-3.33, -3.9, 36.18], [-8.34, -5.01, 35.61], [-1.67, -2.78, 35.61], [-6.67, -3.9, 35.05], [-4.46, -3.9, 33.88], [-2.21, -3.9, 33.88], [-6.67, -3.9, 32.72], [-1.67, -2.78, 32.15], [-8.34, -5.01, 32.15], [-3.33, -3.9, 31.59], [-7.79, -3.9, 30.42], [-5.55, -3.9, 30.42], [-6.67, -6.12, 43.1], [-1.67, -0.56, 42.54], [-5.0, -5.01, 42.54], [-3.33, -6.12, 41.97], [-7.79, -6.12, 40.81], [-5.55, -6.12, 40.81], [-3.33, -6.12, 39.64], [-5.0, -5.01, 39.08], [-1.67, -0.56, 39.08], [-6.67, -6.12, 38.51], [-4.46, -6.12, 37.34], [-8.88, -6.12, 37.34], [-6.67, -6.12, 36.18], [-1.67, -0.56, 35.61], [-5.0, -5.01, 35.61], [-3.33, -6.12, 35.05], [-7.79, -6.12, 33.88], [-5.55, -6.12, 33.88], [-3.33, -6.12, 32.72], [-5.0, -5.01, 32.15], [-1.67, -0.56, 32.15], [-6.67, -6.12, 31.59], [-4.46, -6.12, 30.42], [-8.88, -6.12, 30.42], [-6.67, -1.67, 43.1], [-5.0, -2.78, 42.54], [-5.0, -0.56, 42.54], [-3.33, -1.67, 41.97], [-1.12, -1.67, 40.81], [-5.55, -1.67, 40.81], [-3.33, -1.67, 39.64], [-5.0, -0.56, 39.08], [-5.0, -2.78, 39.08], [-6.67, -1.67, 38.51], [-4.46, -1.67, 37.34], [-2.21, -1.67, 37.34], [-6.67, -1.67, 36.18], [-5.0, -2.78, 35.61], [-5.0, -0.56, 35.61], [-3.33, -1.67, 35.05], [-1.12, -1.67, 33.88], [-5.55, -1.67, 33.88], [-3.33, -1.67, 32.72], [-5.0, -0.56, 32.15], [-5.0, -2.78, 32.15], [-6.67, -1.67, 31.59], [-4.46, -1.67, 30.42], [-2.21, -1.67, 30.42]], "relaxed_positions_A": [[-5.0, -1.67, 7.3], [-6.67, -6.67, 7.3], [-6.67, -3.34, 9.6], [-5.0, -1.66, 9.58], [-5.0, -1.67, 11.94], [-3.33, -3.33, 11.94], [-6.67, -3.33, 14.3], [-5.0, -1.67, 14.3], [-5.0, -1.67, 16.66], [-6.67, -3.33, 16.66], [-6.67, -3.33, 19.02], [-5.0, -1.67, 19.02], [-5.0, -1.67, 21.37], [-6.67, -3.33, 21.37], [-6.67, -3.33, 23.73], [-5.0, -1.67, 23.73], [-4.97, -1.67, 26.08], [-6.67, -3.34, 26.07], [-6.67, -3.25, 28.33], [-4.96, -1.67, 28.34], [-1.67, -1.67, 7.3], [-10.0, -6.67, 7.3], [-3.33, -3.34, 9.6], [-1.67, -1.66, 9.58], [-1.67, -1.67, 11.94], [-6.67, -3.33, 11.94], [-3.33, -3.33, 14.3], [-1.67, -1.67, 14.3], [-1.67, -1.67, 16.66], [-3.33, -3.33, 16.66], [-3.33, -3.33, 19.02], [-1.67, -1.67, 19.02], [-1.67, -1.67, 21.37], [-3.33, -3.33, 21.37], [-3.33, -3.33, 23.73], [-1.67, -1.67, 23.73], [-1.7, -1.67, 26.08], [-3.33, -3.36, 26.08], [-3.34, -3.41, 28.49], [-1.71, -1.66, 28.34], [-5.0, -5.0, 7.3], [-3.33, -3.33, 7.3], [-3.33, -0.0, 9.6], [-5.0, -5.0, 9.58], [-5.0, -5.0, 11.94], [0.0, 0.0, 11.94], [-3.33, 0.0, 14.3], [-5.0, -5.0, 14.3], [-5.0, -5.0, 16.66], [-3.33, 0.0, 16.66], [-3.33, 0.0, 19.02], [-5.0, -5.0, 19.02], [-5.0, -5.0, 21.37], [-3.33, 0.0, 21.37], [-3.33, 0.0, 23.73], [-5.0, -5.0, 23.73], [-5.0, -5.0, 26.08], [-6.67, -6.65, 26.08], [-6.67, -6.59, 28.49], [-5.0, -5.0, 28.5], [-8.34, -5.0, 7.3], [-6.67, -3.33, 7.3], [-6.67, -0.0, 9.6], [-8.34, -5.0, 9.58], [-8.34, -5.0, 11.94], [-3.33, 0.0, 11.94], [0.0, 0.0, 14.3], [-8.34, -5.0, 14.3], [-8.34, -5.0, 16.66], [0.0, 0.0, 16.66], [0.0, 0.0, 19.02], [-8.34, -5.0, 19.02], [-8.34, -5.0, 21.37], [0.0, 0.0, 21.37], [0.0, 0.0, 23.73], [-8.34, -5.0, 23.73], [-8.34, -5.0, 26.08], [0.0, 0.01, 26.07], [-6.67, -0.08, 28.33], [-8.34, -5.0, 28.51], [-3.34, -3.89, 43.07], [-8.34, -5.0, 42.5], [-1.67, -2.78, 42.5], [-6.67, -3.89, 41.94], [-4.46, -3.89, 40.77], [-2.21, -3.89, 40.77], [-6.67, -3.89, 39.61], [-1.67, -2.78, 39.04], [-8.34, -5.0, 39.04], [-3.34, -3.89, 38.48], [-7.79, -3.89, 37.31], [-5.55, -3.89, 37.31], [-3.34, -3.89, 36.15], [-8.34, -5.0, 35.58], [-1.67, -2.78, 35.58], [-6.67, -3.89, 35.05], [-4.48, -3.88, 33.86], [-2.19, -3.88, 33.86], [-6.67, -3.88, 32.69], [-1.66, -2.78, 32.08], [-8.34, -5.0, 32.2], [-3.34, -3.86, 31.59], [-7.83, -4.0, 30.51], [-5.51, -4.0, 30.51], [-6.67, -6.11, 43.07], [-1.67, -0.56, 42.5], [-5.0, -5.0, 42.5], [-3.34, -6.11, 41.94], [-7.79, -6.11, 40.77], [-5.55, -6.11, 40.77], [-3.34, -6.11, 39.61], [-5.0, -5.0, 39.04], [-1.67, -0.56, 39.04], [-6.67, -6.11, 38.48], [-4.46, -6.11, 37.31], [-8.88, -6.11, 37.31], [-6.67, -6.11, 36.15], [-1.67, -0.56, 35.58], [-5.0, -5.0, 35.58], [-3.34, -6.12, 35.05], [-7.82, -6.12, 33.86], [-5.52, -6.12, 33.86], [-3.33, -6.12, 32.69], [-5.0, -5.0, 32.2], [-1.66, -0.55, 32.08], [-6.67, -6.14, 31.59], [-4.49, -6.0, 30.51], [-8.85, -6.0, 30.51], [-6.67, -1.67, 43.07], [-5.0, -2.78, 42.5], [-5.0, -0.56, 42.5], [-3.34, -1.67, 41.94], [-1.12, -1.67, 40.77], [-5.55, -1.67, 40.77], [-3.34, -1.67, 39.61], [-5.0, -0.56, 39.04], [-5.0, -2.78, 39.04], [-6.67, -1.67, 38.48], [-4.46, -1.67, 37.31], [-2.21, -1.67, 37.31], [-6.67, -1.67, 36.15], [-5.0, -2.78, 35.58], [-5.0, -0.56, 35.58], [-3.34, -1.67, 35.02], [-1.15, -1.67, 33.84], [-5.52, -1.67, 33.84], [-3.33, -1.67, 32.62], [-5.01, -0.55, 32.08], [-5.01, -2.78, 32.08], [-6.67, -1.67, 31.51], [-4.58, -1.67, 30.31], [-2.09, -1.67, 30.31]], "largest_force_eV_per_A": 0.037}, "notes_on_the_results": {"warnings": ["The Fermi level has reached r²SCAN's own conduction band, whose carriers hold it back, so the barriers are less sure. The edges are read just behind the relaxed atoms."]}, "run_times": ["structure search with the learned potential PET-MAD and D3 (152 atoms): 257 s on 16 vCPUs (AMD EPYC).", "r²SCAN+rVV10 potentials and edges of a bulk crystal in our DFT code (2 atoms): 7 s on 16 vCPUs (AMD EPYC).", "HSE06 band edges of a bulk crystal in our DFT code (2 atoms): 9 s on 16 vCPUs (AMD EPYC).", "r²SCAN+rVV10 relaxation of a slab in our DFT code, 2 runs (152 atoms): 7,163 to 8,574 s each on 60 vCPUs (Intel Xeon).", "r²SCAN+rVV10 single point of a slab in our DFT code, 2 runs (152 atoms): 4,113 to 6,841 s each on 60 vCPUs (AMD EPYC, Intel Xeon).", "r²SCAN+rVV10 relaxation of a slab in our DFT code, 3 runs (80 to 152 atoms): 642 to 17,515 s each on 16 vCPUs (AMD EPYC, Intel Xeon).", "r²SCAN+rVV10 single point of a slab in our DFT code (80 atoms): 609 s on 16 vCPUs (Intel Xeon).", "r²SCAN+rVV10 relaxation of a slab in our DFT code, 2 runs (72 atoms): 244 to 2,022 s each on 16 vCPUs (AMD EPYC, Intel Xeon).", "r²SCAN+rVV10 single point of a slab in our DFT code, 2 runs (72 atoms): 421 to 717 s each on 16 vCPUs (AMD EPYC, Intel Xeon)."]}